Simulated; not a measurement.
{"series": "Reactions with AlH3 in the gas: exchange of ligands, by its Al–H, at a precursor's MeCp", "what_changes": "the precursor, which may be a fragment of one or the product of its earlier exchanges, and may never have been made", "about": "These values are gathered from the members' own records, and the series may have further members that aren't given here. A pair of members is compared in the methods that have both. The methods disagree on it if two put it in opposite orders, each by more than any stated margin, and it's otherwise too close to tell if one is within that margin. Signs are counted likewise. A percentage is null where the mean size is within the margin. Agreement between methods doesn't show that they're right.", "quantities": [{"quantity": "the reaction's enthalpy at 298 K, in kJ/mol", "methods_and_checks": ["Single points in def2-TZVPD in PySCF, on ωB97X-D3(BJ) structures (or in a few cases ωB97X-V's) that the learned potential OrbMol-v2 proposed, with harmonic thermal terms. Each is one reaction of free molecules in the gas, which was listed by rule, and the pair may react faster in another way. Against measurements on small molecules, ωB97M-V missed three of our five marks. Its reaction enthalpies are off by 7 kJ/mol on average (8%) in 27 cases with no transition metal, which passed, and by 20 (24%) in 14 with one, which missed. Its 16 rates of abstraction are off threefold on average, which passed. Its 12 other rates are off twentyfold, and their changes between like cases by 106%, which missed. The worst are its only two of transition metals: Ti(NMe2)4 with NH3 is ten million times too slow, for no known reason, and Fe(CO)4 with H2, which changes spin, 20,000 times too fast. Its 20 activation energies are off by 7 kJ/mol (42%), which missed. In that order CCSD(T), which lacks that Ti case, is off by 6%, 16%, elevenfold, eightfold and 21%. Four more cases have no calculated rate. Nearly all the rates are of silanes and germanes, and none is of Mo, W, Ru, Rh or Ir, nor of an exchange between centres, a silylation, an addition to an oxo or a transfer of O."], "members": [{"member": "Ir(MeCp)(chd) + AlH3 → IrH(chd) + AlH2(MeCp) (MeCp is methylcyclopentadienyl, C6H7) (chd is 1,3-cyclohexadiene, C6H8)", "ωB97M-V": 162.1, "PW6B95-D3(BJ)": 148.4, "PBE0-D3(BJ)": 152.8, "r²SCAN-D4": 139.6}, {"member": "Ir(MeCp)(cod) + AlH3 → IrH(cod) + AlH2(MeCp) (MeCp is methylcyclopentadienyl, C6H7) (cod is 1,5-cyclooctadiene, C8H12)", "note": "Its own record has doubts.", "ωB97M-V": 151.8, "PW6B95-D3(BJ)": 134.5, "PBE0-D3(BJ)": 139.0, "r²SCAN-D4": 126.5}, {"member": "Pt(MeCp)(CH3)3 + AlH3 → PtH(CH3)3 + AlH2(MeCp) (MeCp is methylcyclopentadienyl, C6H7)", "note": "Its own record has doubts.", "ωB97M-V": 87.7, "PBE0-D3(BJ)": 76.3, "r²SCAN-D4": 69.8}, {"member": "Rh(MeCp)(chd) + AlH3 → RhH(chd) + AlH2(MeCp) (MeCp is methylcyclopentadienyl, C6H7) (chd is 1,3-cyclohexadiene, C6H8)", "note": "Its own record has doubts.", "ωB97M-V": 148.1, "PW6B95-D3(BJ)": 142.4, "PBE0-D3(BJ)": 147.1, "r²SCAN-D4": 149.5}, {"member": "Ru(MeCp)2 + AlH3 → RuH(MeCp) + AlH2(MeCp) (MeCp is methylcyclopentadienyl, C6H7)", "ωB97M-V": 273.2, "PW6B95-D3(BJ)": 268.4, "PBE0-D3(BJ)": 270.2, "r²SCAN-D4": 266.1}, {"member": "Sc(MeCp)3 + AlH3 → ScH(MeCp)2 + AlH2(MeCp) (MeCp is methylcyclopentadienyl, C6H7)", "note": "Its own record has doubts.", "ωB97M-V": 21.0, "PW6B95-D3(BJ)": 30.2, "PBE0-D3(BJ)": 17.8, "r²SCAN-D4": 21.2}], "agreement": {"margin": 4.0, "all methods": {"on_each_member's_sign": {"agree": 6, "disagree": 0}, "on_each_pair's_order": {"agree": 13, "disagree": 1, "too_close_to_tell": 1}}, "PBE0-D3(BJ) against ωB97M-V": {"on_each_member's_sign": {"agree": 6, "disagree": 0}, "on_each_pair's_order": {"agree": 14, "disagree": 0, "too_close_to_tell": 1}, "mean_difference": -6.78, "mean_absolute_difference_as_percent_of_the_mean_size": 4.8, "mean_absolute_difference_in_changes_between_members_as_percent_of_their_mean_size": 6.1}, "r²SCAN-D4 against ωB97M-V": {"on_each_member's_sign": {"agree": 6, "disagree": 0}, "on_each_pair's_order": {"agree": 13, "disagree": 1, "too_close_to_tell": 1}, "mean_difference": -11.9, "mean_absolute_difference_as_percent_of_the_mean_size": 8.8, "mean_absolute_difference_in_changes_between_members_as_percent_of_their_mean_size": 14.3}, "PW6B95-D3(BJ) against ωB97M-V": {"on_each_member's_sign": {"agree": 5, "disagree": 0}, "on_each_pair's_order": {"agree": 9, "disagree": 0, "too_close_to_tell": 1}, "mean_difference": -6.46, "mean_absolute_difference_as_percent_of_the_mean_size": 6.7, "mean_absolute_difference_in_changes_between_members_as_percent_of_their_mean_size": 11.9}}}, {"quantity": "the enthalpy of the fastest path's highest saddle over the free reactants at 298 K, in kJ/mol", "methods_and_checks": ["Single points in def2-TZVPD in PySCF, on ωB97X-D3(BJ) structures (or in a few cases ωB97X-V's) that the learned potential OrbMol-v2 proposed, with harmonic thermal terms. Each is one reaction of free molecules in the gas, which was listed by rule, and the pair may react faster in another way. Against measurements on small molecules, ωB97M-V missed three of our five marks. Its reaction enthalpies are off by 7 kJ/mol on average (8%) in 27 cases with no transition metal, which passed, and by 20 (24%) in 14 with one, which missed. Its 16 rates of abstraction are off threefold on average, which passed. Its 12 other rates are off twentyfold, and their changes between like cases by 106%, which missed. The worst are its only two of transition metals: Ti(NMe2)4 with NH3 is ten million times too slow, for no known reason, and Fe(CO)4 with H2, which changes spin, 20,000 times too fast. Its 20 activation energies are off by 7 kJ/mol (42%), which missed. In that order CCSD(T), which lacks that Ti case, is off by 6%, 16%, elevenfold, eightfold and 21%. Four more cases have no calculated rate. Nearly all the rates are of silanes and germanes, and none is of Mo, W, Ru, Rh or Ir, nor of an exchange between centres, a silylation, an addition to an oxo or a transfer of O."], "members": [{"member": "Ir(MeCp)(chd) + AlH3 → IrH(chd) + AlH2(MeCp) (MeCp is methylcyclopentadienyl, C6H7) (chd is 1,3-cyclohexadiene, C6H8)", "ωB97M-V": 29.1, "PW6B95-D3(BJ)": 13.8, "PBE0-D3(BJ)": 16.0, "r²SCAN-D4": 8.5}, {"member": "Ir(MeCp)(cod) + AlH3 → IrH(cod) + AlH2(MeCp) (MeCp is methylcyclopentadienyl, C6H7) (cod is 1,5-cyclooctadiene, C8H12)", "note": "Its own record has doubts.", "ωB97M-V": 30.5, "PW6B95-D3(BJ)": 17.5, "PBE0-D3(BJ)": 16.6, "r²SCAN-D4": 10.2}, {"member": "Pt(MeCp)(CH3)3 + AlH3 → PtH(CH3)3 + AlH2(MeCp) (MeCp is methylcyclopentadienyl, C6H7)", "note": "Its own record has doubts.", "ωB97M-V": 7.5, "PW6B95-D3(BJ)": -4.9, "PBE0-D3(BJ)": -4.1, "r²SCAN-D4": -9.7}, {"member": "Rh(MeCp)(chd) + AlH3 → RhH(chd) + AlH2(MeCp) (MeCp is methylcyclopentadienyl, C6H7) (chd is 1,3-cyclohexadiene, C6H8)", "note": "Its own record has doubts.", "ωB97M-V": 10.6, "PW6B95-D3(BJ)": 2.5, "PBE0-D3(BJ)": 1.2, "r²SCAN-D4": -2.1}, {"member": "Ru(MeCp)2 + AlH3 → RuH(MeCp) + AlH2(MeCp) (MeCp is methylcyclopentadienyl, C6H7)", "ωB97M-V": 70.6, "PW6B95-D3(BJ)": 59.8, "PBE0-D3(BJ)": 59.5, "r²SCAN-D4": 54.0}], "agreement": {"margin": 4.0, "all methods": {"on_each_member's_sign": {"agree": 3, "disagree": 1, "too_close_to_tell": 1}, "on_each_pair's_order": {"agree": 8, "disagree": 0, "too_close_to_tell": 2}}, "PW6B95-D3(BJ) against ωB97M-V": {"on_each_member's_sign": {"agree": 3, "disagree": 1, "too_close_to_tell": 1}, "on_each_pair's_order": {"agree": 8, "disagree": 0, "too_close_to_tell": 2}, "mean_difference": -11.9, "mean_absolute_difference_as_percent_of_the_mean_size": 40.2, "mean_absolute_difference_in_changes_between_members_as_percent_of_their_mean_size": 11.4}, "PBE0-D3(BJ) against ωB97M-V": {"on_each_member's_sign": {"agree": 3, "disagree": 1, "too_close_to_tell": 1}, "on_each_pair's_order": {"agree": 8, "disagree": 0, "too_close_to_tell": 2}, "mean_difference": -11.8, "mean_absolute_difference_as_percent_of_the_mean_size": 39.9, "mean_absolute_difference_in_changes_between_members_as_percent_of_their_mean_size": 7.5}, "r²SCAN-D4 against ωB97M-V": {"on_each_member's_sign": {"agree": 3, "disagree": 1, "too_close_to_tell": 1}, "on_each_pair's_order": {"agree": 8, "disagree": 0, "too_close_to_tell": 2}, "mean_difference": -17.5, "mean_absolute_difference_as_percent_of_the_mean_size": 58.9, "mean_absolute_difference_in_changes_between_members_as_percent_of_their_mean_size": 13.3}}}]}